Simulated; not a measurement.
{"formula": "Gd3BS6", "space_group": "Cmc2_1", "property": "Bader charges", "method": {"name": "r²SCAN, with Bader's analysis of the density", "program": "our DFT code", "known_error": "In our tests on over 100 crystals, our DFT code's and VASP's mean charges of an element differed by 0.01 e in the median, and by about 0.3 e at most, in perchlorates, where our DFT code's match a calculation with all the electrons."}, "notes": ["A Bader charge is not an oxidation state: in a salt it's usually smaller, and in an alloy it also counts how the atoms share the space.", "Our own script averages the atoms' charges, and gives any maximum of the density on a bond between two like atoms of a non-metal or metalloid to those atoms.", "The remaining notes are on the crystal's structure and ground state.", "The gap in r²SCAN is typically 20 to 30% too narrow, by our tests.", "r²SCAN can choose the wrong magnetic order, or give one to a crystal that really has none."], "values": {"mean_charges_e": {"Gd": 1.94, "B": 1.58, "S": -1.23}, "mean_basin_volumes_Å3": {"Gd": 16.9, "B": 4.2, "S": 27.7}}, "structure": {"cell": {"a": 10.679, "b": 13.131, "c": 6.307}, "sites": [["Gd", "4a", 0, 0.1029, 0], ["Gd", "8b", 0.1829, 0.398, 0.0885], ["B", "4a", 0, 0.3045, 0.6382], ["S", "4a", 0, 0.2917, 0.3291], ["S", "4a", 0, 0.4452, 0.7504], ["S", "8b", 0.1617, 0.0277, 0.296], ["S", "8b", 0.1477, 0.2438, 0.7704]], "relaxed_in": "r²SCAN", "starting_structure": "a guess, made by putting other elements into a known structure and scaling its cell"}, "ground_state": {"method": "r²SCAN", "program": "our DFT code", "energy_above_hull_meV_per_atom": 43, "magnetic_order": "antiferromagnetic"}, "run_times": {"this_property": ["Our DFT code, r²SCAN single point with Bader charges (40 atoms, 48 k-points, spin-polarised): 2.2 min on 16 vCPUs (Intel Xeon)."]}}